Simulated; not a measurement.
{"series": "B at the Σ5 (001) twist boundary of fcc metals", "what_changes": "the host", "about": "These values are gathered from the members' own records, and the series may have further members that aren't given here. A pair of members is compared in the methods that have both. The methods disagree on it if two put it in opposite orders, each by more than any stated margin, and it's otherwise too close to tell if one is within that margin. Signs are counted likewise. A percentage is null where the mean size is within the margin. Agreement between methods doesn't show that they're right.", "quantities": [{"quantity": "segregation energy, in eV: the guest's lowest form at the boundary less its lowest in the bulk, so negative where it's bound", "methods_and_checks": ["r²SCAN relaxations, from a learned potential's search, with the other methods as single points on those structures, scaled to their own lattices. They're at 0 K, with one guest in a small periodic cell. In our tests on 14 cases in metals, twice the area moved the lowest segregation energy by 0.04 eV on average (6% of the mean size, and at most 0.20 eV), and the change in the work of separation by 0.05 eV on average (5% of the mean size, and at most 0.39 eV). Harder searches on other potentials found a form over 0.05 eV lower, in the bulk or at the boundary, in none of 40 random cases, and on the faces in 1 of 40. This sort missed its lab check, of segregation energies in metals. Differences between guests' enthalpies in one metal were off by 0.43 eV, or 139% of their measured size. The median of three of our higher-energy boundaries stood for a polycrystal. Ours is the lowest site's energy at 0 K, while a measurement is made hot, and averages over many sites."], "members": [{"member": "Cu", "r²SCAN": -1.58, "PBEsol": -1.63, "RPBE": -1.28}, {"member": "Rh", "r²SCAN": -0.96, "PBEsol": -1.1, "RPBE": -0.84}, {"member": "Ir", "r²SCAN": -1.37, "PBEsol": -1.49, "RPBE": -1.25}], "agreement": {"margin": 0.05, "all methods": {"on_each_member's_sign": {"agree": 3, "disagree": 0}, "on_each_pair's_order": {"agree": 2, "disagree": 0, "too_close_to_tell": 1}}, "PBEsol against r²SCAN": {"on_each_member's_sign": {"agree": 3, "disagree": 0}, "on_each_pair's_order": {"agree": 3, "disagree": 0}, "mean_difference": -0.103, "mean_absolute_difference_as_percent_of_the_mean_size": 7.9, "mean_absolute_difference_in_changes_between_members_as_percent_of_their_mean_size": 14.5}, "RPBE against r²SCAN": {"on_each_member's_sign": {"agree": 3, "disagree": 0}, "on_each_pair's_order": {"agree": 2, "disagree": 0, "too_close_to_tell": 1}, "mean_difference": 0.18, "mean_absolute_difference_as_percent_of_the_mean_size": 13.8, "mean_absolute_difference_in_changes_between_members_as_percent_of_their_mean_size": 29.0}}}, {"quantity": "change in the ideal work of separation, in eV for each guest, when the boundary is parted into two free faces, with the guest in its lowest form on or just under either face", "methods_and_checks": ["r²SCAN relaxations, from a learned potential's search, with the other methods as single points on those structures, scaled to their own lattices. They're at 0 K, with one guest in a small periodic cell. In our tests on 14 cases in metals, twice the area moved the lowest segregation energy by 0.04 eV on average (6% of the mean size, and at most 0.20 eV), and the change in the work of separation by 0.05 eV on average (5% of the mean size, and at most 0.39 eV). Harder searches on other potentials found a form over 0.05 eV lower, in the bulk or at the boundary, in none of 40 random cases, and on the faces in 1 of 40. This sort passed its lab check, of the sign of a guest's effect on cohesion in metals. Most of those measurements are loose, and the size of the change is unchecked."], "members": [{"member": "Cu", "r²SCAN": 0.65, "PBEsol": 0.75, "RPBE": 0.63}, {"member": "Rh", "r²SCAN": -0.31, "PBEsol": -0.18, "RPBE": -0.17}, {"member": "Ir", "r²SCAN": -1.15, "PBEsol": -0.99, "RPBE": -0.93}], "agreement": {"margin": 0.05, "all methods": {"on_each_member's_sign": {"agree": 3, "disagree": 0}, "on_each_pair's_order": {"agree": 3, "disagree": 0}}, "PBEsol against r²SCAN": {"on_each_member's_sign": {"agree": 3, "disagree": 0}, "on_each_pair's_order": {"agree": 3, "disagree": 0}, "mean_difference": 0.13, "mean_absolute_difference_as_percent_of_the_mean_size": 18.5, "mean_absolute_difference_in_changes_between_members_as_percent_of_their_mean_size": 3.3}, "RPBE against r²SCAN": {"on_each_member's_sign": {"agree": 3, "disagree": 0}, "on_each_pair's_order": {"agree": 3, "disagree": 0}, "mean_difference": 0.113, "mean_absolute_difference_as_percent_of_the_mean_size": 18.0, "mean_absolute_difference_in_changes_between_members_as_percent_of_their_mean_size": 13.3}}}]}